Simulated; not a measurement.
{"material": "amorphous Si₇₀Y₂₅Al₅ oxynitride with 26% N", "family": "silicate, aluminate and oxynitride glasses", "design": {"Al": 5, "Mg": 0, "Sr": 0, "La": 0, "Y": 25, "Sc": 0, "Ta": 0, "Ti": 0, "nitrogen": 26}, "nominal_atomic_percent": {"Si": 26.54, "Y": 9.48, "Al": 1.9, "O": 45.94, "N": 16.14}, "method": "One small cell of this glass, which a learned potential quenched from the melt. r²SCAN in the DFT code relaxed the atoms without spin, in a cell whose volume the potential had set, and HSE06 was run on the result. A gap lies between a cell's highest filled and lowest empty levels at Γ, so tail and defect states count. The formation energy is from the elements' crystals and O₂ and N₂ molecules, with no correction. The quench is many orders of magnitude faster than any real melt's, and the glass has no hydrogen or pores, so a deposited film may be denser or lighter. This composition may crystallise, unmix or lose nitrogen when it is really melted.", "check_against_measurements": "None of these values has been checked against measurements.", "atoms_in_the_cell": {"Al": 1, "N": 13, "O": 38, "Si": 22, "Y": 8}, "shows_crystalline_order": false, "formation_energy_ev_per_atom": -2.644, "r2scan_gap_ev": 4.118, "hse06_gap_ev": 5.071, "relaxation": {"converged": true, "steps": 6, "energy_change_ev": -0.128, "largest_force_left_ev_per_angstrom": 0.037}, "structure_from_the_learned_potential": {"cubic_cell_side_angstrom": 10.235, "positions_angstrom": {"Al": [[9.446, 3.227, 4.865]], "N": [[8.769, 7.676, 8.145], [1.476, 1.449, 7.34], [6.73, 2.803, 1.298], [7.475, 5.392, 0.151], [2.461, 9.284, 1.141], [3.007, 5.024, 0.27], [3.268, 0.003, 3.476], [1.572, 5.749, 2.584], [3.48, 5.511, 8.061], [5.822, 2.928, 4.039], [3.572, 1.947, 5.359], [2.037, 6.276, 5.385], [9.877, 4.951, 4.365]], "O": [[6.392, 7.14, 2.184], [8.618, 0.111, 8.676], [6.968, 5.276, 7.428], [9.802, 4.3, 1.584], [9.576, 7.319, 5.461], [5.946, 8.825, 7.652], [5.609, 0.403, 2.014], [2.125, 3.847, 6.524], [2.731, 9.661, 6.118], [0.467, 0.199, 2.576], [8.248, 0.628, 1.378], [10.159, 9.002, 0.1], [7.789, 9.181, 5.948], [1.15, 1.058, 10.04], [1.966, 9.351, 8.596], [0.72, 2.301, 4.891], [5.298, 10.033, 5.448], [3.739, 7.244, 3.276], [5.832, 7.344, 5.365], [8.538, 2.616, 3.435], [6.09, 0.802, 9.782], [3.991, 4.421, 2.728], [2.111, 2.973, 1.897], [7.721, 8.353, 0.223], [1.297, 8.23, 3.472], [5.895, 2.802, 6.805], [7.187, 4.891, 2.867], [0.129, 9.417, 6.639], [4.356, 4.619, 5.623], [4.285, 7.388, 9.922], [5.289, 3.97, 9.506], [0.045, 5.379, 7.098], [3.038, 2.729, 9.004], [8.385, 3.145, 6.27], [9.05, 6.617, 2.21], [1.422, 6.852, 9.457], [7.532, 3.106, 8.793], [0.419, 3.354, 9.311]], "Si": [[10.139, 5.357, 2.744], [2.972, 6.465, 9.515], [7.522, 6.062, 1.709], [9.115, 8.367, 6.614], [1.464, 2.226, 8.872], [1.458, 9.638, 10.105], [8.789, 8.897, 9.331], [2.617, 4.56, 1.862], [1.886, 9.609, 2.721], [3.72, 0.193, 5.086], [6.171, 8.733, 6.032], [7.272, 3.736, 7.248], [3.722, 4.174, 9.221], [2.218, 6.878, 3.732], [1.918, 2.368, 5.953], [4.947, 3.032, 5.454], [7.095, 3.22, 2.971], [2.975, 5.216, 6.426], [6.715, 1.062, 0.994], [1.53, 9.989, 7.168], [0.239, 5.944, 5.62], [6.792, 3.841, 10.119]], "Y": [[6.808, 0.751, 7.855], [5.352, 5.861, 3.887], [9.975, 5.494, 9.155], [4.595, 8.631, 1.637], [4.101, 2.044, 2.676], [10.187, 2.168, 1.531], [9.039, 8.963, 2.085], [6.44, 6.933, 8.783]]}}, "structure_relaxed_by_dft": {"cubic_cell_side_angstrom": 10.235, "positions_angstrom": {"Al": [[9.445, 3.208, 4.873]], "N": [[8.772, 7.666, 8.136], [1.485, 1.436, 7.343], [6.71, 2.808, 1.321], [7.445, 5.407, 0.158], [2.461, 9.237, 1.137], [2.987, 5.038, 0.272], [3.258, 0.03, 3.47], [1.555, 5.763, 2.6], [3.461, 5.511, 8.077], [5.824, 2.984, 4.05], [3.583, 1.951, 5.356], [2.011, 6.256, 5.391], [9.86, 4.939, 4.372]], "O": [[6.373, 7.141, 2.196], [8.59, 0.095, 8.661], [6.955, 5.284, 7.381], [9.805, 4.302, 1.581], [9.575, 7.291, 5.472], [5.954, 8.83, 7.622], [5.613, 0.4, 2.017], [2.117, 3.839, 6.565], [2.727, 9.659, 6.095], [0.473, 0.208, 2.531], [8.248, 0.647, 1.364], [10.156, 8.999, 0.08], [7.795, 9.167, 5.918], [1.21, 1.015, 10.025], [1.972, 9.309, 8.566], [0.737, 2.307, 4.896], [5.297, 10.02, 5.418], [3.744, 7.225, 3.296], [5.854, 7.342, 5.335], [8.539, 2.614, 3.439], [6.089, 0.826, 9.789], [3.977, 4.439, 2.716], [2.103, 2.995, 1.89], [7.722, 8.369, 0.223], [1.321, 8.256, 3.501], [5.892, 2.808, 6.828], [7.21, 4.903, 2.873], [0.127, 9.411, 6.627], [4.337, 4.62, 5.639], [4.283, 7.401, 9.927], [5.276, 3.977, 9.528], [0.041, 5.325, 7.104], [3.052, 2.725, 9.019], [8.39, 3.125, 6.292], [9.041, 6.636, 2.213], [1.427, 6.89, 9.469], [7.548, 3.137, 8.816], [0.437, 3.305, 9.378]], "Si": [[10.126, 5.355, 2.748], [2.97, 6.478, 9.524], [7.515, 6.08, 1.711], [9.117, 8.357, 6.602], [1.493, 2.202, 8.879], [1.478, 9.585, 10.083], [8.78, 8.883, 9.317], [2.598, 4.585, 1.859], [1.891, 9.619, 2.705], [3.724, 0.193, 5.076], [6.177, 8.724, 6.007], [7.275, 3.742, 7.267], [3.705, 4.183, 9.239], [2.217, 6.883, 3.745], [1.929, 2.37, 5.966], [4.949, 3.05, 5.475], [7.111, 3.244, 2.983], [2.957, 5.214, 6.446], [6.711, 1.069, 1.008], [1.531, 9.976, 7.156], [0.225, 5.919, 5.639], [6.773, 3.851, 10.14]], "Y": [[6.788, 0.744, 7.864], [5.354, 5.819, 3.887], [10.009, 5.512, 9.156], [4.591, 8.608, 1.64], [4.1, 2.095, 2.666], [10.214, 2.193, 1.435], [9.063, 8.996, 2.069], [6.444, 6.918, 8.747]]}}, "run_times": ["a learned potential's quench at 7 K/ps in LAMMPS, 4 melts to a run, 4 runs (398 to 401 atoms): 5,763 to 5,830 s each on 4 vCPUs (AMD EPYC).", "a learned potential's quench of 6 small cells in LAMMPS (79 atoms): 342 s on 4 vCPUs (AMD EPYC).", "r²SCAN relaxation, 6 runs (79 to 82 atoms): 29 to 80 s each on 16 vCPUs (AMD EPYC, Intel Xeon).", "r²SCAN single point, 6 runs (79 to 82 atoms): 6 to 14 s each on 16 vCPUs (AMD EPYC, Intel Xeon).", "HSE06 single point, 6 runs (79 to 82 atoms): 12 to 39 s each on 16 vCPUs (AMD EPYC, Intel Xeon)."]}